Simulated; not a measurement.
{"formula": "Cs2AgCmBr6", "space_group": "Fm-3m", "property": "Bader charges", "method": {"name": "r²SCAN+rVV10, with Bader's analysis of the density", "program": "our DFT code", "known_error": "In our tests on over 100 crystals, our DFT code's and VASP's mean charges of an element differed by 0.01 e in the median, and by about 0.3 e at most, in perchlorates, where our DFT code's match a calculation with all the electrons."}, "notes": ["A Bader charge is not an oxidation state: in a salt it's usually smaller, and in an alloy it also counts how the atoms share the space.", "Our own script averages the atoms' charges, and gives any maximum of the density on a bond between two like atoms of a non-metal or metalloid to those atoms.", "The values leave out spin–orbit coupling.", "The remaining notes are on the crystal's structure and ground state.", "Nearly all the compounds of Cm from which the hull is built are copies of like elements' compounds, so a missing competing phase is likelier than usual.", "The gap of a halide in r²SCAN+rVV10 is typically 25 to 35% too narrow, by our tests.", "With spin–orbit coupling a gap in r²SCAN+rVV10 is usually too narrow, so it needn't be nearer the real one than the gap without.", "r²SCAN+rVV10 can choose the wrong magnetic order, or give one to a crystal that really has none."], "caution": "The crystal's structure or ground state is in some doubt; see the notes after the results.", "values": {"mean_charges_e": {"Cs": 0.88, "Ag": 0.56, "Cm": 1.9, "Br": -0.7}, "mean_basin_volumes_Å3": {"Cs": 41.2, "Ag": 19.1, "Cm": 19.6, "Br": 39.2}}, "structure": {"cell": {"a": 11.26}, "sites": [["Cs", "8c", 0.25, 0.25, 0.25], ["Ag", "4a", 0, 0, 0], ["Cm", "4b", 0.5, 0.5, 0.5], ["Br", "24e", 0.2491, 0, 0]], "relaxed_in": "r²SCAN+rVV10", "starting_structure": "a guess, made by putting other elements into another crystal's structure, with its cell estimated from like compounds, by learned potentials and a fit to DFT's volumes"}, "ground_state": {"method": "r²SCAN+rVV10", "program": "our DFT code", "energy_above_hull_meV_per_atom": 3, "magnetic_order": "antiferromagnetic", "kind_of_order_is_decided_in_this_method": false}, "notes_on_the_results": {"notes": ["The remaining notes are on the crystal's structure and ground state.", "The magnetic order is undecided, since the lowest states are too close to rank with confidence. The spins lie 8.0 Å or more apart and hardly couple, so they would be paramagnetic at all but the lowest temperatures."]}, "run_times": {"this_property": ["Our DFT code, r²SCAN+rVV10 single point with Bader charges (20 atoms, 64 k-points, spin-polarised): 59 s on 16 vCPUs (Intel Xeon)."]}}